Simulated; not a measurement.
{"series": "Local modes of B_Be–v_Be in wurtzite BeO, by charge", "what_changes": "the charge", "about": "These values are gathered from the members' own records, and the series may have further members that aren't given here. A pair of members is compared in the methods that have both. The methods disagree on it if two put it in opposite orders, each by more than any stated margin, and it's otherwise too close to tell if one is within that margin. Signs are counted likewise. A percentage is null where the mean size is within the margin. Agreement between methods doesn't show that they're right.", "quantities": [{"quantity": "the harmonic wavenumber of the highest local vibrational mode of the defect's light atoms and their neighbours, in cm⁻¹", "methods_and_checks": ["Plane-wave PAW DFT in VASP, by finite displacements, in cells of 64 to 224 sites. Each method relaxes the defect itself, on one fixed lattice. A mode counts as local only outside the host's phonon bands, so a defect with none may still vibrate faster than one whose mode lies in a gap between them. Another method's value is for the mode that is highest in r²SCAN, though it may not be that method's own highest. It's r²SCAN's value times their ratio, which may be from a smaller cell or fewer k-points. A small v is a vacancy. For modes of heavier atoms, r²SCAN passed a check against 45 measured lines in semiconductors, with none in an oxide. It found no mode for one. Its harmonic values of the rest were 2.0% off on average and 9% at worst, and its changes between defects in one host were 8% off, with the right sign in 269 of the 270 that were over 3%. HSE06 was about 2% off, and PBEsol and RPBE 3 to 4% too low."], "members": [{"member": "-1", "note": "In r²SCAN it lies 5% above the host's phonon bands, but so near them that the longest longitudinal optical waves, which the cell lacks, may reach it. The light atom with the largest share is B (51%), which is nearest to O at 1.42 Å and O at 1.52 Å.", "r²SCAN": 1140.0, "HSE06": 1152.0, "PBEsol": 1130.0, "RPBE": 1129.0}, {"member": "+1", "note": "In r²SCAN it lies 3% above the host's phonon bands, but so near them that the longest longitudinal optical waves, which the cell lacks, may reach it. The light atom with the largest share is B (53%), which is nearest to O at 1.42 Å and O at 1.53 Å.", "r²SCAN": 1120.0, "HSE06": 1128.0, "PBEsol": 1097.0, "RPBE": 1101.0}], "agreement": {"margin": 10.0, "all methods": {"on_each_member's_sign": {"agree": 2, "disagree": 0}, "on_each_pair's_order": {"agree": 1, "disagree": 0}}, "HSE06 against r²SCAN": {"on_each_member's_sign": {"agree": 2, "disagree": 0}, "on_each_pair's_order": {"agree": 1, "disagree": 0}, "mean_difference": 10.0, "mean_absolute_difference_as_percent_of_the_mean_size": 0.9, "mean_absolute_difference_in_changes_between_members_as_percent_of_their_mean_size": 20.0}, "PBEsol against r²SCAN": {"on_each_member's_sign": {"agree": 2, "disagree": 0}, "on_each_pair's_order": {"agree": 1, "disagree": 0}, "mean_difference": -16.5, "mean_absolute_difference_as_percent_of_the_mean_size": 1.5, "mean_absolute_difference_in_changes_between_members_as_percent_of_their_mean_size": 65.0}, "RPBE against r²SCAN": {"on_each_member's_sign": {"agree": 2, "disagree": 0}, "on_each_pair's_order": {"agree": 1, "disagree": 0}, "mean_difference": -15.0, "mean_absolute_difference_as_percent_of_the_mean_size": 1.3, "mean_absolute_difference_in_changes_between_members_as_percent_of_their_mean_size": 40.0}}}]}